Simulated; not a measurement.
{"formula": "Sc6AuGa3", "space_group": "P2_1/m", "property": "magnetic ground state among collinear orders", "method": {"name": "r²SCAN", "program": "dft", "known_error": "On metals with no moment on V to Ni or in an f shell in our tests, it told rightly whether a magnet has a net moment or is an antiferromagnet in 4 of 7, gave moments to 7 of 18 that have no magnetic order, and made weak magnets' moments several times too large. Its competing phases and elements may have used any of our builds. Put on one zero, their energies agreed within 0.13 meV per atom in nine of ten, but about one magnetic run in fifty ended in another state."}, "notes": ["The moments are spins alone, and a site's is that within a sphere whose radius is about 0.4 of its atom's shortest bond.", "A label such as Sc1 counts that element's sites, in the structure's order.", "The values with spin–orbit coupling rest on a further run, with no atom moved and the spins started along c. All the others leave it out."], "caution": "Some of these results are doubtful; see the notes after them.", "structure": {"cell": {"a": 8.877, "b": 4.681, "c": 10.265, "beta": 108.12}, "sites": [["Sc", "2e", 0.0371, 0.25, 0.4051], ["Sc", "2e", 0.2397, 0.25, 0.0031], ["Sc", "2e", 0.3756, 0.25, 0.3373], ["Sc", "2e", 0.3857, 0.25, 0.6288], ["Sc", "2e", 0.6339, 0.25, 0.1642], ["Sc", "2e", 0.8616, 0.25, 0.8054], ["Au", "2e", 0.5968, 0.25, 0.8782], ["Ga", "2e", 0.1303, 0.25, 0.7163], ["Ga", "2e", 0.7122, 0.25, 0.5152], ["Ga", "2e", 0.9574, 0.25, 0.1081]], "relaxed_in": "r²SCAN", "starting_structure": "a guess, made by putting other elements into a known structure and scaling its cell"}, "values": {"magnetic_order": "antiferromagnetic", "kind_of_order_is_decided_in_this_method": false, "net_moment_μB_per_formula_unit": 0.0, "site_moments_μB": {"Sc1": [0.16, -0.16], "Sc3": [0.2, -0.2], "Sc4": [0.04, -0.04], "Sc6": [0.07, -0.07]}, "with_spin_orbit": {"sizes_of_spin_moments_μB": {"Sc": {"from": 0.0, "to": 0.2}}}, "without_it_on_the_same_k_points": {"sizes_of_spin_moments_μB": {"Sc": {"from": 0.0, "to": 0.2}}}, "list_of_orders": [{"order": "the ground state's order (spins opposed in none of the Sc1–Sc3 pairs at 3.29 Å and all at 7.72 Å)", "energy_meV_per_magnetic_atom": -2.1}, {"order": "parallel spins", "energy_meV_per_magnetic_atom": 0}, {"order": "parallel spins on Sc1 and Sc3 with the smaller Sc1 opposed (0.2 μB on only 3/4 of the Sc)", "energy_meV_per_magnetic_atom": 2.7}, {"order": "another order (0.2 μB on only half of the Sc)", "energy_meV_per_magnetic_atom": 5.5}]}, "ground_state": {"method": "r²SCAN", "program": "dft", "energy_above_hull_meV_per_atom": 95}, "notes_on_the_results": {"notes": ["By their coarse meshes of k-points, the list's energies can be several meV off.", "The crystal's relaxation moved far from the starting structure.", "The magnetic order is undecided, since the lowest states are too close to rank with confidence. One of them has a net moment of 0.8 μB per formula unit, and the values are for another. Spins are parallel out to 7.37 Å, and opposed in all of the Sc1–Sc3 pairs at 7.72 Å and in none of the Sc3–Sc3 pairs at 7.79 Å. DFT often gives a metal weak moments that the real one lacks, so this one's may not be real.", "This is the lowest state found from 28 collinear starts. The list's distances and energies, per magnetic atom, are from rougher runs with fewer k-points, on the structure relaxed from parallel spins. With the full k-points, and relaxed only where that promised a gain, this state lies 1.2 meV per magnetic atom below parallel spins. Relaxing this order promised next to no gain, so its structure is the one to which the parallel start relaxed. The list leaves out the state without moments, which lies at +8.3. The atoms that count as magnetic here are 1/3 of the Sc."]}}